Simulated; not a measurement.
{"reaction": "Sc(Me-amd)3 + CH3 → Sc(CH3NC(CH3)NCH2)(Me-amd)2 + CH4", "what": "Abstraction in the gas: CH3 takes H from C.", "abbreviations": {"Me-amd": "N,N'-dimethylacetamidinate, C4H9N2"}, "about": "One reaction of two uncharged molecules in the gas. The first is a precursor for atomic layer or chemical vapour deposition, a fragment of one or the product of its earlier exchanges, and the other a co-reactant, etchant, by-product or radical that it may meet. Such reactions run where doses overlap, and are only analogues of those on a surface. The reaction was listed by rule, so the same pair may react faster in another way, and its molecules may never have been made. Each is taken as a monomer, though some, such as BH3 and many of Al's, dimerise. Formulas show which atoms are joined, and no multiple bonds.", "method": {"program": "PySCF 2.15.1, in Gaussian basis sets with density fitting. Elements beyond Kr have scalar-relativistic core potentials, and lighter ones no relativity.", "search": "The learned potential OrbMol-v2 searched each molecule's shapes, conformers and spins. It sought the path from random guesses with the bonds half made, and by drawing the free molecules together, and followed each saddle down on both sides. Isomers of one complex are taken to interconvert freely.", "structures": "The lowest few forms of each molecule and the lowest path's saddles were relaxed in ωB97X-D3(BJ), in def2-TZVP with def2-SVP on C and H. So were that path's intermediates, and the reactants' complex and the deepest one where the potential binds them by over 34 kJ/mol, in one whole spin. That functional also gave the harmonic vibrations (by finite differences), the dipoles, the Mayer bond orders and the Hirshfeld charges, whose free atoms are spherical, spin-restricted Hartree–Fock ones.", "energies": "Single points on those structures in def2-TZVPD, with no counterpoise correction. ωB97M-V is the main method, and each molecule has the spin that is lowest in it. Open shells are unrestricted, and so is a singlet saddle, pair's complex or molecule with a partly filled d shell, where ωB97X-D3(BJ) finds that lower. Those states were tested for stability only in that functional, from which the others start. The d⁰ molecules of Cr, Ru and Os were tested too, unless a doubt says otherwise, but are taken as open shells only where all four functionals prefer that by 8 kJ/mol or more, since exact exchange favours it. Other singlet molecules are restricted and untested. r²SCAN has no exact exchange, and usually puts barriers too low. Spin–orbit coupling is left out, but for the levels of free O, OH and halogen atoms, which are from separate first-order PBE0 runs in our DFT code.", "thermal_terms": "Ideal gases at 1 bar, of rigid rotors with unscaled harmonic vibrations, each in one conformer. The entropy of modes under about 100 cm⁻¹ is damped by Grimme's formula. All the methods share these terms.", "rates": "Transition-state theory from the free reactants over each saddle, with Eckart's tunnelling. That is in series with their meeting, as hard spheres 5 Å across, and with the products' parting, by detailed balance with such a meeting (or for a single product, with its falling apart at kT/h). They're forward rates, in the limit of high pressure, with any complex in a steady state. An error of 10 kJ/mol changes one eightfold at 300 °C. The shared entropies' error can be tenfold too, and isn't in the spread."}, "known_errors": ["Against measurements on small molecules, ωB97M-V missed three of our five marks. Its reaction enthalpies are off by 7 kJ/mol on average (8%) in 27 cases with no transition metal, which passed, and by 20 (24%) in 14 with one, which missed. Its 16 rates of abstraction are off threefold on average, which passed. Its 12 other rates are off twentyfold, and their changes between like cases by 106%, which missed. The worst are its only two of transition metals: Ti(NMe2)4 with NH3 is ten million times too slow, for no known reason, and Fe(CO)4 with H2, which changes spin, 20,000 times too fast. Its 20 activation energies are off by 7 kJ/mol (42%), which missed. In that order CCSD(T), which lacks that Ti case, is off by 6%, 16%, elevenfold, eightfold and 21%. Four more cases have no calculated rate. Nearly all the rates are of silanes and germanes, and none is of Mo, W, Ru, Rh or Ir, nor of an exchange between centres, a silylation, an addition to an oxo or a transfer of O.", "In 47 random cases with a rate, most of them small, a separate search from other random starts gave one over ten times higher in 1 (2%), by 300,000 times, and over ten times lower in 2.", "DFT refines only the potential's lowest saddle for a stage, unless that fails. "], "molecules": {"Sc(Me-amd)3": {"spin": "singlet", "reacting_bonds": ["C–H 1.11 Å, order 0.95"], "charges_e": ["Sc +0.50", "C -0.06"], "dipole_D": 1.21, "symmetry_number": 3}, "CH3": {"spin": "doublet", "dipole_D": 0.0, "symmetry_number": 6}, "Sc(CH3NC(CH3)NCH2)(Me-amd)2": {"spin": "doublet", "charges_e": ["Sc +0.52"], "dipole_D": 0.23, "symmetry_number": 1}, "CH4": {"spin": "singlet", "reacting_bonds": ["C–H 1.10 Å, order 1.00"], "dipole_D": 0.0, "symmetry_number": 12}}, "reaction_enthalpy_at_298_K_kJ_mol": {"ωB97M-V": -81.9, "PW6B95-D3(BJ)": -92.9, "PBE0-D3(BJ)": -85.8, "r²SCAN-D4": -83.8, "range": "11.0 kJ/mol, 13% of their mean size", "signs": "agree"}, "of_which_zero_point_kJ_mol": 4.4, "reaction_entropy_at_298_K_J_mol_K": -4.2, "ωB97M-V_reaction_free_energy_at_1_bar_kJ_mol": {"100 °C": -80.7, "200 °C": -80.7, "300 °C": -80.8, "400 °C": -80.9}, "paths": [{"whole_spin": "doublet", "tries": 224, "path": "The lowest found. A lower one may exist.", "stages": [{"saddle_between": "the reactants' complex and the products' complex, by descents on the potential, whose saddle is like this one", "imaginary_mode_cm-1": "1456i", "enthalpy_over_the_free_reactants_at_298_K_kJ_mol": {"ωB97M-V": 25.3, "PW6B95-D3(BJ)": 11.0, "PBE0-D3(BJ)": 7.5, "r²SCAN-D4": 7.0, "range": "18.3 kJ/mol, 144% of their mean size", "signs": "agree"}, "of_which_zero_point_kJ_mol": -1.6, "entropy_at_298_K_J_mol_K": -143.1, "parting": ["C–H 1.26 Å, order 0.61"], "forming": ["C–H 1.48 Å, order 0.42"], "charge_on_the_first_reactants_atoms_e": 0.05, "spin_on_them": 0.44, "structure_Å": "Sc 0.00 0.00 0.00; C -3.07 -0.37 1.49; H -3.35 -0.83 2.46; H -3.73 0.51 1.34; H -3.32 -1.09 0.70; N -1.67 -0.05 1.41; C -1.10 0.89 2.16; C -1.84 1.68 3.21; H -1.24 1.73 4.13; H -2.82 1.25 3.44; H -1.98 2.72 2.86; N 0.17 1.12 1.87; C 0.92 2.17 2.52; H 1.04 1.99 3.61; H 1.93 2.20 2.09; H 0.47 3.17 2.39; C 3.31 0.50 -0.97; H 4.10 0.52 -0.20; H 3.75 0.06 -1.89; H 3.05 1.54 -1.21; N 2.12 -0.19 -0.54; C 2.14 -1.47 -0.20; C 3.40 -2.30 -0.29; H 4.20 -1.83 0.31; H 3.75 -2.32 -1.34; H 3.26 -3.33 0.05; N 0.97 -1.95 0.20; C 0.76 -3.32 0.58; H -0.28 -3.45 0.89; H 1.40 -3.64 1.43; H 0.94 -4.03 -0.26; C 0.00 3.02 -1.63; H -0.78 3.62 -2.13; H 0.92 3.08 -2.24; H 0.22 3.51 -0.66; N -0.43 1.67 -1.37; C -0.71 0.81 -2.34; C -0.64 1.14 -3.81; H -1.59 0.87 -4.30; H 0.15 0.54 -4.29; H -0.44 2.20 -3.99; N -1.00 -0.42 -1.91; C -1.14 -1.51 -2.79; H -1.71 -1.32 -3.71; H -1.53 -2.40 -2.28; H 0.00 -1.88 -3.19; C 1.41 -2.19 -3.52; H 1.61 -3.10 -2.93; H 1.92 -1.30 -3.15; H 1.45 -2.34 -4.60"}], "lowest_complexes_found": [{"what": "the reactants' complex", "enthalpy_over_the_free_reactants_at_298_K_kJ_mol": {"ωB97M-V": -10.2, "PW6B95-D3(BJ)": -11.7, "PBE0-D3(BJ)": -10.8, "r²SCAN-D4": -8.2, "range": "3.5 kJ/mol, 34% of their mean size", "signs": "agree"}, "entropy_at_298_K_J_mol_K": -93.5, "parting": ["C–H 1.11 Å, order 0.94"], "forming": ["C–H 3.00 Å, order 0.00"], "charge_on_the_first_reactants_atoms_e": -0.03, "spin_on_them": 0.05}]}], "rates": {"°C": [100, 200, 300, 400], "log10_rate_constant_cm3_per_molecule_and_s": {"ωB97M-V": [-16.8, -16.1, -15.6, -15.2], "PW6B95-D3(BJ)": [-15.0, -14.6, -14.3, -14.1], "PBE0-D3(BJ)": [-14.5, -14.3, -14.0, -13.9], "r²SCAN-D4": [-14.4, -14.2, -14.0, -13.8], "range": [2.4, 1.9, 1.6, 1.4]}, "ωB97M-V_log10_chance_per_collision": [-7.6, -7.0, -6.5, -6.1], "ωB97M-V_limited_at_300_°C_by": "a saddle", "ωB97M-V_tunnelling_factor_at_the_highest_saddle": [4.1, 2.4, 1.8, 1.5]}, "run_times": ["search over shapes, conformers and spins, with the learned potential OrbMol-v2, 2 runs (45 to 46 atoms): 225 to 242 s each on 16 vCPUs (AMD EPYC).", "ωB97X-D3(BJ) relaxations and vibrations, and single points in four functionals, in PySCF, 2 runs (45 to 46 atoms): 16,553 to 17,932 s each on 32 vCPUs (AMD EPYC).", "search over shapes, conformers and spins, with the learned potential OrbMol-v2, 2 runs (4 to 5 atoms): 9 to 13 s each on 4 vCPUs (AMD EPYC, Intel Xeon).", "ωB97X-D3(BJ) relaxations and vibrations, and single points in four functionals, in PySCF, 2 runs (4 to 5 atoms): 15 to 17 s each on 4 vCPUs (AMD EPYC).", "search for a reaction's path, with the learned potential OrbMol-v2 (50 atoms): 1,638 s on 16 vCPUs (Intel Xeon).", "ωB97X-D3(BJ) saddle search and vibrations, and single points in four functionals, in PySCF (50 atoms): 32,069 s on 32 vCPUs (AMD EPYC).", "ωB97X-D3(BJ) relaxation of a complex, its vibrations, and single points in four functionals, in PySCF (50 atoms): 40,130 s on 32 vCPUs (AMD EPYC).", "search for a reaction's path, with the learned potential OrbMol-v2 (50 atoms): 3,285 s on 32 vCPUs (AMD EPYC)."]}